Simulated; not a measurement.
{"film": "amorphous In–Si oxide (In:Si = 5:1)", "defect": "an oxygen vacancy", "series": "Oxygen vacancies in amorphous In–Si oxide (In:Si = 5:1), from site to site", "method": "Plane-wave PAW DFT in our DFT code, at the one k-point (¼, ¼, ¼) and at the film's own fixed lattice. r²SCAN found the structures, with the middle of a smooth cutoff at 330 eV in the searches and then at 540 eV. HSE06, DD-PBE0 and HISS are single points at those structures, at 510 eV. DD-PBE0 has 1/ε∞ = 0.274 of exact exchange, by the film's calculated ε∞, and HISS is a double range-separated hybrid. An even number of electrons was relaxed without spin, and then tested for a lower magnetic state in r²SCAN, but in the hybrids only at saddles with a narrow gap. \"HSE06, relaxed\" is no single point, but has each structure converged again in HSE06. At each charge DFT relaxed starting structures about the site, and for a full shell that stayed there a learned potential proposed more. The lowest form at the site was taken, which needn't be the lowest in the cell. Where hops were searched, it then settled, step by step, into any lower minimum that it reaches with its electrons kept, either over less than 0.2 eV or, if that minimum is no hop away, by a way no higher than its lowest hop. Values are for the settled form unless they say otherwise. A vacancy lies at that O site of the perfect film which is left over when all O are matched to those by the least movement, so it can move while trapped electrons stay on some of the same metals. An ionised one often settles at another site, and its main level then includes that move. Annealing, which wasn't done, would let an ionised one find lower sites and the glass close up further about it, and so raise its levels. Where no other start held two electrons, some moved metals or an O by 1 to 3 Å to make room for them, and how fast such a form arises is unknown. A hop moves an O or H by over 1.5 Å to another site, or changes what an H is bonded to. It keeps any trapped electrons at every minimum and saddle on its way, and in r²SCAN has a barrier back of at least 0.15 eV. Its barrier is r²SCAN's highest saddle over the start, with no zero-point energy or correction for images. Where it has several, those within 0.1 eV of that one were tested too, and some lower ones, as where its prefactor is large. Its rate adds the waiting time over any of them that lengthens the wait by a quarter or more in some method. An untested one may still be the slowest. A rate is along that one way, and counts no time in any minimum but the start. A hop's end may fall further. A single hop may be undone, so these aren't the activation energies of diffusion. Climbing-image nudged elastic bands (NEBs) ran towards the likeliest neighbouring minima. A saddle was sought at each hump, and any that converged was relaxed down both sides, until saddles, or NEBs with no hump, joined the two ends, or a few rounds had run. The lowest hops found are given, with each sort of end in turn. Rates are from harmonic transition-state theory with quantum modes and no thermal expansion, times Skodje and Truhlar's tunnelling factor for a parabolic barrier. A prefactor is one saddle's rate divided by exp(−barrier/kT), so it includes the zero-point energy, which the barrier leaves out. Every method's rate has r²SCAN's prefactor, in which any other mode within 15 cm⁻¹ of zero counts as 15. The modes are the whole cell's, at the lower cutoff. Structures and charges are r²SCAN's. A metal counts as bonded to O and to H within 2.65 and 2.45 Å for In and 2.15 and 1.95 Å for Si. A bond to O is broken or made if it passes that by 0.15 Å on both sides. Coordinates are in Å from the O, the vacant site, the H or the middle of two H.", "film's_making": "The film is modelled by 6 cubic and periodic cells of 155 atoms, with no surface and no hydrogen of their own. They're fully oxidised (In at +3, Si at +4), so no cation dopes them, and they have no carriers. A learned potential cooled each from a melt, at 30 K/ps from 1,900 to 700 K, at no pressure. Its cations began mixed at random, and cells so small can't show whether they would separate. r²SCAN relaxed the cells to zero pressure, though a cube keeps a shear stress, mostly of 1 to 2 GPa, and aged them: it put a vacancy (neutral, and +2) or a proton at each O, or a hydride beside each metal atom, relaxed, undid that and relaxed again, and kept forms that were over 0.04 eV lower with no O–O or metal–metal bond. A wider search can still find lower ones. A sputtered or ALD film isn't made so, and its structure may differ.", "known_errors": "A random sample of defects was repeated, across some tens of amorphous oxides of In or Sn with various other cations. At the same structures, 55 r²SCAN barriers differed in VASP by 0.04 eV (root mean square; 5% of their mean). Against the RPA at the same structures, 227 barriers differed by 14% of their mean in r²SCAN, 8% in HSE06, 7% in DD-PBE0 and 18% in HISS (root mean squares). On average r²SCAN's were 7% lower, and HISS's 7% higher. The following tests are of the same methods in amorphous In–Ga–Zn oxides, and not in this film. At 34 sites r²SCAN's search was repeated with twice the effort and another seed. Of their 50 lowest barriers, 37 stayed within 0.05 eV. The rest moved by a median of 24%, and three several-fold, mostly as the defect began in another form. At the full cutoff and with opposite finite differences, 12 hops' r²SCAN prefactors moved by 0.08 of a decade (root mean square; 20%), but the harmonic approximation itself wasn't tested. Converged again in cells eight times as large, in r²SCAN at the lower cutoff, 61 barriers moved by 0.10 eV (root mean square; 12% of their mean), and most where the defect rearranges the film widely. Nine more had saddles whose filled level lay over r²SCAN's conduction edge or within 0.3 eV of it, and at least four of those ionised. Even with their electrons kept at the defect, the nine fell by 25% on average (17% in HSE06 at those structures), and two by over 75%. ", "lab_check": "Nothing that this method gives for defects in this film has been checked against measurements. Against six measured amorphous oxides with Sn or Mg, HSE06's gaps were on average 31% too narrow, and HISS's and DD-PBE0's 12 and 15% off (root mean squares). What follows is of the same method in oxides of In, Ga and Zn alone. We found no measured barrier or rate that is known to be this defect's, so these values are unchecked. Models of films' anneals and transistors' drift that were built on like calculations have missed their tests against measurements.", "cell": {"atoms": "In50 Si10 O95", "side_Å": 12.66, "film's_density_g/cm³": 6.14}, "site": "cell 4, site 118 (In4), an O that was chosen at random, apart from its cell's others", "charges": [{"charge": "+2", "start": {"vacant_O_site_in_the_perfect_film,_which_isn't_the_chosen_one": {"its_metals_(and_how_many_O_each_has)": "Si at 1.62 Å (4 O), In at 2.08 Å (6 O), In at 2.14 Å (5 O)", "Bader_charge_e": -1.51, "electron's_potential_energy_over_the_mean_at_O_eV": -0.35}}, "search": "28 relaxations at neighbouring places, 77 NEBs and 93 saddles", "hops": [{"hop": "the vacancy moves", "saddles_on_the_way": 4, "film's_change": {"furthest_move": "O by 2.26 Å", "move_over_0.5_Å": "7 O, 1 In and 1 Si", "bonds_broken": "7 In–O", "bonds_made": "5 In–O"}, "saddle": {"its_unstable_mode_moves_most": "O", "moving_O's_metals": "In at 2.05 Å (5 O), In at 2.08 Å (5 O), In at 2.42 Å (6 O)", "atoms_within_3.5_Å_of_the_moving_O_xyz": "O 0.00 0.00 0.00; In 0.58 0.94 1.73; In -0.74 -1.41 -1.34; In -1.45 1.77 -0.78; O -0.71 0.57 -2.31; O -1.60 1.69 1.36; In 1.38 1.26 -2.21; O 0.71 2.71 -0.83; O 2.51 -1.75 0.96; O 2.61 1.37 1.38; O 0.94 -2.27 -2.19; O 0.41 -0.39 3.27; O -0.74 -3.37 -0.38", "imaginary_wavenumber_cm⁻¹": 75}, "end": {"metals_about_the_emptied_site": "In4"}, "end_over_the_start_eV": {"r²SCAN": 0.34, "HSE06": 0.25, "DD-PBE0": 0.24, "HISS": 0.14, "HSE06, relaxed": 0.25}, "barrier_eV": {"r²SCAN": 0.55, "HSE06": 0.4, "DD-PBE0": 0.37, "HISS": 0.21, "HSE06, relaxed": 0.42}, "barrier's_range_across_methods": {"eV": 0.34, "percent_of_their_mean": 86}, "zero-point_change_eV": 0.04, "other_saddles_that_slow_it": [{"over_r²SCAN's_highest_eV": {"r²SCAN": -0.06, "HSE06": -0.05, "DD-PBE0": -0.04, "HISS": -0.02}, "imaginary_wavenumber_cm⁻¹": 80, "zero-point_change_eV": 0.03, "prefactor_THz": {"100 °C": 6.6, "250 °C": 8.6, "400 °C": 9.6}}, {"over_r²SCAN's_highest_eV": {"r²SCAN": -0.07, "HSE06": 0.09, "DD-PBE0": 0.12, "HISS": 0.28}, "imaginary_wavenumber_cm⁻¹": 137, "zero-point_change_eV": -0.01, "prefactor_THz": {"100 °C": 41.0, "250 °C": 44.0, "400 °C": 45.0}}, {"over_r²SCAN's_highest_eV": {"r²SCAN": -0.29, "HSE06": -0.11, "DD-PBE0": -0.08, "HISS": 0.09}, "imaginary_wavenumber_cm⁻¹": 52, "zero-point_change_eV": -0.01, "prefactor_THz": {"100 °C": 3.8, "250 °C": 3.8, "400 °C": 3.8}}], "rates": {"100 °C": {"prefactor_THz": 2.9, "log10_of_the_rate_per_second": {"r²SCAN": 5.0, "HSE06": 6.6, "DD-PBE0": 6.7, "HISS": 6.9, "HSE06, relaxed": 6.4}, "range_in_decades": 1.9}, "250 °C": {"prefactor_THz": 3.9, "log10_of_the_rate_per_second": {"r²SCAN": 7.2, "HSE06": 8.4, "DD-PBE0": 8.5, "HISS": 8.8, "HSE06, relaxed": 8.3}, "range_in_decades": 1.5}, "400 °C": {"prefactor_THz": 4.5, "log10_of_the_rate_per_second": {"r²SCAN": 8.5, "HSE06": 9.4, "DD-PBE0": 9.5, "HISS": 9.8, "HSE06, relaxed": 9.3}, "range_in_decades": 1.3}}, "notes": ["Its rates count the other saddles given too, while the barrier and the prefactor beside them are those of r²SCAN's highest alone. A height over it is from single points at both saddles, as the search left them, with spin tested only at a narrow gap. Relaxed HSE06 takes HSE06's."]}, {"hop": "the vacancy moves", "saddles_on_the_way": 3, "film's_change": {"furthest_move": "O by 2.42 Å", "move_over_0.5_Å": "5 O, 2 In and 1 Si", "bonds_broken": "6 In–O", "bonds_made": "5 In–O"}, "saddle": {"its_unstable_mode_moves_most": "O", "moving_O's_metals": "In at 2.00 Å (5 O), In at 2.01 Å (5 O)", "atoms_within_3.5_Å_of_the_moving_O_xyz": "O 0.00 0.00 0.00; In 1.09 -1.43 0.87; In -1.34 1.28 -0.77; O 0.47 2.37 -1.30; O 2.60 0.20 0.86; In 2.43 1.50 -0.73; O -0.67 -2.67 1.07; O -1.35 2.37 1.17; O 0.93 -0.77 2.94; O -2.94 0.11 -1.35; In -1.11 1.07 2.87; O -1.58 -2.45 -1.57; Si -1.87 -2.94 -0.05", "imaginary_wavenumber_cm⁻¹": 148}, "end": {"metals_about_the_emptied_site": "In3"}, "end_over_the_start_eV": {"r²SCAN": 0.28, "HSE06": 0.35, "DD-PBE0": 0.35, "HISS": 0.37, "HSE06, relaxed": 0.32}, "barrier_eV": {"r²SCAN": 1.0, "HSE06": 1.04, "DD-PBE0": 1.04, "HISS": 1.03, "HSE06, relaxed": 0.98}, "barrier's_range_across_methods": {"eV": 0.06, "percent_of_their_mean": 5}, "zero-point_change_eV": -0.03, "rates": {"100 °C": {"prefactor_THz": 190.0, "log10_of_the_rate_per_second": {"r²SCAN": 0.8, "HSE06": 0.3, "DD-PBE0": 0.3, "HISS": 0.3, "HSE06, relaxed": 1.0}, "range_in_decades": 0.8}, "250 °C": {"prefactor_THz": 190.0, "log10_of_the_rate_per_second": {"r²SCAN": 4.7, "HSE06": 4.3, "DD-PBE0": 4.3, "HISS": 4.3, "HSE06, relaxed": 4.8}, "range_in_decades": 0.5}, "400 °C": {"prefactor_THz": 200.0, "log10_of_the_rate_per_second": {"r²SCAN": 6.8, "HSE06": 6.5, "DD-PBE0": 6.5, "HISS": 6.6, "HSE06, relaxed": 6.9}, "range_in_decades": 0.4}}}, {"hop": "the vacancy moves", "saddles_on_the_way": 4, "at_the_highest": "a rearrangement on the way", "film's_change": {"furthest_move": "O by 1.80 Å", "move_over_0.5_Å": "5 O and 2 In", "bonds_broken": "5 In–O", "bonds_made": "4 In–O"}, "saddle": {"its_unstable_mode_moves_most": "In", "moving_O's_metals": "In at 2.13 Å (4 O), In at 2.18 Å (5 O), In at 2.19 Å (6 O)", "atoms_within_3.5_Å_of_the_moving_O_xyz": "O 0.00 0.00 0.00; In -0.19 0.70 2.00; In -1.91 -0.90 -0.51; In 0.44 1.55 -1.49; O -1.83 0.97 -1.55; O 1.72 -1.18 1.72; In 2.74 0.27 0.69; In 1.52 -2.39 -0.17; O -1.63 -1.62 1.68; O 1.67 1.70 1.96; O 2.78 -0.92 -1.02; O 2.45 1.98 -0.61; O -0.23 3.23 -0.34; O 0.24 0.44 -3.26; O -2.30 1.69 1.70; O 0.52 -2.80 -1.98; In -2.44 2.49 -0.31", "imaginary_wavenumber_cm⁻¹": 60}, "end": {"metals_about_the_emptied_site": "In3"}, "end_over_the_start_eV": {"r²SCAN": 0.75, "HSE06": 0.78, "DD-PBE0": 0.79, "HISS": 0.85, "HSE06, relaxed": 0.78}, "barrier_eV": {"r²SCAN": 1.02, "HSE06": 1.03, "DD-PBE0": 1.06, "HISS": 1.14, "HSE06, relaxed": 1.03}, "barrier's_range_across_methods": {"eV": 0.12, "percent_of_their_mean": 12}, "zero-point_change_eV": -0.05, "rates": {"100 °C": {"prefactor_THz": 1100.0, "log10_of_the_rate_per_second": {"r²SCAN": 1.3, "HSE06": 1.1, "DD-PBE0": 0.8, "HISS": -0.3, "HSE06, relaxed": 1.1}, "range_in_decades": 1.6}, "250 °C": {"prefactor_THz": 1000.0, "log10_of_the_rate_per_second": {"r²SCAN": 5.2, "HSE06": 5.0, "DD-PBE0": 4.8, "HISS": 4.0, "HSE06, relaxed": 5.1}, "range_in_decades": 1.2}, "400 °C": {"prefactor_THz": 960.0, "log10_of_the_rate_per_second": {"r²SCAN": 7.4, "HSE06": 7.2, "DD-PBE0": 7.1, "HISS": 6.4, "HSE06, relaxed": 7.3}, "range_in_decades": 0.9}}}]}, {"charge": "0", "start": {"vacant_O_site_in_the_perfect_film": {"its_metals_(and_how_many_O_each_has)": "In at 2.09 Å (5 O), In at 2.19 Å (6 O), In at 2.20 Å (6 O), In at 2.62 Å (6 O)", "Bader_charge_e": -1.3, "electron's_potential_energy_over_the_mean_at_O_eV": 0.33}, "trapped_electrons": {"of_the_highest_filled_level": "In with 3 O has 31% (and gains 0.93 e)"}}, "search": "13 relaxations at neighbouring places, 11 NEBs and 14 saddles", "ionising": "It can give electrons to the conduction band. In r²SCAN the lowest such way found has its top 0.78 eV over the start. That is only an upper bound, and has no rate, since the band lies well over its true edge at this k-point. That way is lower than any hop that was found at this charge, so in r²SCAN it would probably ionise first.", "hops": [{"hop": "the vacancy moves", "saddles_on_the_way": 1, "film's_change": {"furthest_move": "O by 2.96 Å", "move_over_0.5_Å": "2 O and 1 In", "bonds_broken": "2 In–O", "bonds_made": "2 In–O"}, "saddle": {"its_unstable_mode_moves_most": "O", "moving_O's_metals": "In at 2.17 Å (5 O), In at 2.22 Å (6 O), In at 2.23 Å (5 O), In at 2.37 Å (4 O)", "atoms_within_3.5_Å_of_the_moving_O_xyz": "O 0.00 0.00 0.00; In -0.66 0.77 -1.92; In -0.21 -2.10 0.69; In -1.68 0.75 1.27; In 1.92 1.37 0.23; O -0.48 -0.72 2.46; O -2.11 1.59 -0.60; O 1.63 -2.27 -0.54; O 1.11 0.05 -2.83; O -1.47 -1.12 -2.66; O -0.69 2.12 2.41; In 1.34 0.01 3.13; In 0.99 -1.99 -2.59; O 3.35 0.33 -0.83", "imaginary_wavenumber_cm⁻¹": 131}, "end": {"trapped_electrons": {"of_the_highest_filled_level": "In with 5 O has 22% (and gains 0.65 e)"}, "metals_about_the_emptied_site": "In4"}, "end_over_the_start_eV": {"r²SCAN": 0.68, "HSE06": 0.56, "DD-PBE0": 0.58, "HISS": 0.51, "HSE06, relaxed": 0.54}, "barrier_eV": {"r²SCAN": 1.16, "HSE06": 1.22, "DD-PBE0": 1.31, "HISS": 1.52, "HSE06, relaxed": 1.26}, "barrier's_range_across_methods": {"eV": 0.36, "percent_of_their_mean": 28}, "zero-point_change_eV": -0.03, "rates": {"100 °C": {"prefactor_THz": 10.0, "log10_of_the_rate_per_second": {"DD-PBE0": -4.7}}, "250 °C": {"prefactor_THz": 9.6, "log10_of_the_rate_per_second": {"DD-PBE0": 0.3}}, "400 °C": {"prefactor_THz": 9.3, "log10_of_the_rate_per_second": {"DD-PBE0": 3.1}}}, "notes": ["At the saddle, in r²SCAN, HSE06, HISS and relaxed HSE06, the highest filled level lies over the conduction edge or within 0.3 eV of it, so in a larger cell the band may take its electrons.", "At the end, in r²SCAN, the highest filled level lies over the conduction edge or within 0.3 eV of it, so in a larger cell the band may take its electrons."]}], "notes": ["The search went on past any minimum in which its electrons stayed on the same two metals, or in the same lone pair of a Sn, Sb or Ge, and counted that as its own site."]}], "note_on_the_runs": "A run of rough relaxations has up to four, with the time of all and the steps of the longest.", "run_times": ["rough r²SCAN relaxations of a search, in our DFT code, 13 runs (154 atoms): 59 to 1,163 s each on 4 vCPUs (AMD EPYC, Intel Xeon).", "rough r²SCAN bands, with their saddles and descents, in our DFT code, 88 runs (154 atoms): 208 to 6,350 s each on 4 vCPUs (AMD EPYC, AMD EPYC 9755, Intel Xeon).", "r²SCAN saddle search and single point, in our DFT code, 5 runs (154 atoms): 190 to 222 s each on 8 vCPUs (AMD EPYC).", "single points in HSE06, DD-PBE0, HISS, with the search for lower states, in our DFT code, 8 runs (154 atoms): 36 to 95 s each on one H100.", "HSE06 saddle search and single point, in our DFT code, 4 runs (154 atoms): 30 to 52 s each on one H100.", "r²SCAN relaxation and single point, in our DFT code, 4 runs (154 atoms): 162 to 372 s each on 8 vCPUs (AMD EPYC).", "HSE06 relaxation and single point, in our DFT code, 4 runs (154 atoms): 22 to 24 s each on one H100.", "the whole cell's rough r²SCAN force constants, by finite differences, in our DFT code, 10 runs (154 atoms): 132 to 190 s each on one H100.", "single points in r²SCAN, HSE06, DD-PBE0, HISS, with the search for lower states, in our DFT code, 6 runs (154 atoms): 36 to 56 s each on one H100."]}